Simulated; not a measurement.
{"formula": "Mg2Rh4AlSn", "space_group": "P4/mmm", "property": "plasma frequency and Fermi velocity", "method": {"name": "r²SCAN", "program": "The DFT code and BoltzTraP2 26.3.1", "known_error": "In our tests on 28 metals, its plasma frequencies missed the measured ones by 13% in the median and were mostly too high, most of all in the magnets Fe and FeSn, at 1.7 and 2.6 times the measured."}, "notes": ["BoltzTraP2 interpolated the bands from 432 irreducible k-points. The sums over the Fermi surface are at 300 K, without spin–orbit coupling. The plasma frequency is Drude's, unscreened. All electrons are taken to have one mean free path λ, which isn't calculated. Correlations that make electrons heavier are left out."], "structure": {"cell": {"a": 4.354, "c": 6.176}, "sites": [["Mg", "1a", 0, 0, 0], ["Mg", "1d", 0.5, 0.5, 0.5], ["Rh", "4i", 0, 0.5, 0.2585], ["Al", "1b", 0, 0, 0.5], ["Sn", "1c", 0.5, 0.5, 0]], "relaxed_in": "r²SCAN", "starting_structure": "a guess, made by putting other elements into a known structure and scaling its cell"}, "values": {"plasma_frequency_eV": 4.64, "rms_fermi_velocity_1e5_m_per_s": 7.62, "resistivity_times_mean_free_path_1e-16_ohm_m2": 20.7, "lowest_plasma_frequency_eV": 4.54, "highest_plasma_frequency_eV": 4.7, "resistivity_times_mean_free_path_along_best_axis_1e-16_ohm_m2": 20.4, "resistivity_times_mean_free_path_along_worst_axis_1e-16_ohm_m2": 21.4}, "ground_state": {"method": "r²SCAN", "program": "dft", "energy_above_hull_meV_per_atom": 4, "magnetic_order": "none"}, "notes_on_the_results": {"notes": ["The plasma frequency is 4.70 eV in the ab plane and 4.54 along c, with a root mean square of 4.64. On their own k-mesh, these sums have 0.21 states per eV and atom at the Fermi level.", "The resistivity times λ is 20.4 × 10⁻¹⁶ Ω m² in the ab plane and 21.4 along c, with a harmonic mean of 20.7."]}, "run_times": {"this_property": ["r²SCAN single point with band energies, 2 runs (8 atoms, 392 k-points): 12 s (bands at 75 k-points) and 19 s (bands at 168 k-points) on 4 vCPUs (AMD EPYC).", "r²SCAN single point with band energies, 3 runs (8 atoms, 392 k-points): from 6 s to 9 s (both of those: bands at 320 k-points) on 16 vCPUs (AMD EPYC), summing to 23 s.", "BoltzTraP2, band interpolation and Boltzmann transport, 3 runs (8 atoms, 6 bands): from 7 s (75 irreducible k-points) to 9 s (432 irreducible k-points) on 4 vCPUs (AMD EPYC), summing to 25 s.", "Together these used 9.9 vCPU-minutes."]}}